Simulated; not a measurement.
{"formula": "Ba3ScUS6", "space_group": "R-3c", "property": "Bader charges", "method": {"name": "r²SCAN+rVV10, with Bader's analysis of the density", "program": "our DFT code", "known_error": "In our tests on over 100 crystals, our DFT code's and VASP's mean charges of an element differed by 0.01 e in the median, and by about 0.3 e at most, in perchlorates, where our DFT code's match a calculation with all the electrons."}, "notes": ["A Bader charge is not an oxidation state: in a salt it's usually smaller, and in an alloy it also counts how the atoms share the space.", "Our own script averages the atoms' charges, and gives any maximum of the density on a bond between two like atoms of a non-metal or metalloid to those atoms.", "The values leave out spin–orbit coupling.", "The remaining notes are on the crystal's structure and ground state.", "A partly filled 5f shell has several states in r²SCAN, and a calculation can end in one that is up to 0.1 eV per atom above the lowest, with another gap and another ranking of the magnetic orders.", "The ground state's moments on uranium are the spins alone, without the orbital moments that spin–orbit coupling brings. The real moments on uranium, and their order, may be quite different, or they may vanish.", "r²SCAN puts the filled 5f levels of uranium too high and the empty ones too low, so the real gap may be much wider than r²SCAN's.", "r²SCAN+rVV10 can choose the wrong magnetic order, or give one to a crystal that really has none."], "caution": "The crystal's structure or ground state is in some doubt; see the notes after the results.", "structure": {"cell": {"a": 12.112, "c": 13.893}, "sites": [["Ba", "18e", 0.3761, 0, 0.25], ["Sc", "6b", 0, 0, 0], ["U", "6a", 0, 0, 0.25], ["S", "36f", 0.0235, 0.181, 0.3865]], "relaxed_in": "r²SCAN+rVV10", "starting_structure": "a guess, made by putting other elements into another crystal's structure, and relaxing or resizing it with learned potentials"}, "values": {"mean_charges_e": {"Ba": 1.48, "Sc": 1.81, "U": 1.89, "S": -1.36}, "mean_basin_volumes_Å3": {"Ba": 26.4, "Sc": 10.1, "U": 23.1, "S": 30.3}}, "ground_state": {"method": "r²SCAN+rVV10", "program": "our DFT code", "energy_above_hull_meV_per_atom": 0, "magnetic_order": "ferromagnetic", "kind_of_order_is_decided_in_this_method": false}, "notes_on_the_results": {"notes": ["The remaining notes are on the crystal's structure and ground state.", "The magnetic order is undecided, since the lowest states are too close to rank with confidence.", "A distortion to a lower symmetry shifts atoms by up to 0.01 Å, which is averaged out in the structure that is given."]}, "run_times": {"this_property": ["Our DFT code, r²SCAN+rVV10 single point with Bader charges (22 atoms, 144 k-points, spin-polarised): 4.0 min on 16 vCPUs (Intel Xeon)."]}}